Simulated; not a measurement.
{"formula": "Ba3MgIrO6", "space_group": "R-3c", "property": "magnetic ground state among collinear orders", "method": {"name": "r²SCAN", "program": "The DFT code, and the DFT code for spin–orbit coupling, in r²SCAN's locally collinear form", "known_error": "On insulators without a U in our tests, it told rightly whether a magnet has a net moment or is an antiferromagnet in 124 of 135, missed measured ordered moments by 0.4 μB on average, and gave an order to 9 of 22 that really have none. Its competing phases and elements may have used one too. Put on one zero, their energies agreed within 0.13 meV per atom in nine of ten, but about one magnetic run in fifty ended in another state."}, "notes": ["The moments are spins alone, and a site's is that within a sphere whose radius is about 0.4 of its atom's shortest bond. That holds only a third to three quarters of a 4d or 5d ion's spin.", "The values with spin–orbit coupling rest on a further run, with no atom moved and the spins started along c. All the others leave it out.", "The ground state's two gaps alone don't show whether spin–orbit coupling has inverted the bands.", "The magnetic orders were compared without spin–orbit coupling, which is strong on Ir, and can change which is lowest."], "caution": "Some of these results are doubtful; see the notes after them.", "values": {"magnetic_order": "ferromagnetic", "kind_of_order_is_decided_in_this_method": true, "net_moment_μB_per_formula_unit": 1.0, "magnetisation_T": 0.069, "site_moments_μB": {"Ir": 0.47, "O": [0.07, 0.0]}, "with_spin_orbit": {"sizes_of_spin_moments_μB": {"Ir": 0.16}, "net_spin_moment_μB_per_formula_unit": 0.32}, "without_it_on_the_same_k_points": {"sizes_of_spin_moments_μB": {"Ir": 0.47}, "net_spin_moment_μB_per_formula_unit": 1.0}, "list_of_orders": [{"order": "parallel spins", "energy_meV_per_magnetic_atom": 0}, {"order": "spins opposed in none of the Ir–Ir pairs at 5.67 Å and half at 6.15 Å", "energy_meV_per_magnetic_atom": 1.4}, {"order": "spins opposed in none of the Ir–Ir pairs at 5.67 Å and all at 6.15 Å", "energy_meV_per_magnetic_atom": 2.4}, {"order": "spins opposed in all of the Ir–Ir pairs at 5.67 Å and none at 6.15 Å", "energy_meV_per_magnetic_atom": 9.3}]}, "structure": {"cell": {"a": 10.167, "c": 11.336}, "sites": [["Ba", "18e", 0.3632, 0, 0.25], ["Mg", "6a", 0, 0, 0.25], ["Ir", "6b", 0, 0, 0], ["O", "36f", 0.0172, 0.1615, 0.3845]], "relaxed_in": "r²SCAN", "starting_structure": "a guess, made by putting other elements into another crystal's structure, and relaxing or resizing it with learned potentials"}, "ground_state": {"method": "r²SCAN", "program": "The DFT code, and the DFT code for spin–orbit coupling, in r²SCAN's locally collinear form", "energy_above_hull_meV_per_atom": 0}, "notes_on_the_results": {"notes": ["By their coarse meshes of k-points, the list's energies can be several meV off.", "The runs in the list of orders may have filled the orbitals otherwise than the ground state, in which case their energies don't measure only the coupling of its spins.", "This is the lowest state found from 15 collinear starts. The list's distances and energies, per Ir, are from rougher runs with fewer k-points, on one structure close to the final one. With the two compared states relaxed and with the full k-points, the best other state lies 1.4 meV per Ir higher. The list leaves out further states, from +9.9 up.", "Parallel spins gain 59 meV per Ir on leaving the crystal's symmetry, under which the electrons share a degenerate level's orbitals equally. That comes from filling some of those orbitals rather than others, together with the distortion, and mostly from the filling if the atoms hardly move.", "A distortion to a lower symmetry strains the crystal by up to 0.9% and shifts atoms by up to 0.05 Å, which is averaged out in the structure that is given. Before that averaging, Ir has 6 O (4 at 2.02 and 2 at 2.08 Å).", "Without a U, the gap in r²SCAN of a compound with moments on an open d shell can be several times too narrow.", "The two runs' gaps are 0.38 eV with the coupling and 0.21 eV without it. The gap with the coupling is given as it stands, so its difference from the ground state's own gap includes the change of PAW data. With the coupling, single spins ended up to 43° from their starting order and axis, so its changes include that.", "With spin–orbit coupling, Ir's spin density can point many ways within each atom, and r²SCAN has no unique form for that. The run with it takes the locally collinear form, which follows the spin's direction at each point. The gap and Ir's spin can depend strongly on that choice, and on the code. The projected form, which is the DFT code's default and takes only the spin along one axis, tends to give narrower gaps, and the multicollinear form wider ones. None is known to be the most accurate.", "The integral of the spin density's size, whatever its direction, is 1.03 μB per formula unit with the coupling and 1.09 without it."]}}